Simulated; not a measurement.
{"formula": "CeMgPd5P2", "space_group": "P4/mmm", "property": "orbital make-up of the electronic states", "method": {"name": "r²SCAN, with Löwdin's projections of the states", "program": "our DFT code", "known_error": "In our tests on 61 crystals, our DFT code and VASP agreed within 0.05 eV on a centre and 1 point on a share nine times in ten, but another choice of orbitals often changes a share by 10 to 60% of itself, and typically moves a centre by 0.1 eV, or by 0.3 for an early metal's d and 0.7 for a metal's p."}, "notes": ["Our DFT code projects the states on free atoms' orbitals, made orthogonal by Löwdin's method, and our own script averages over energy, so counts and shares are approximate.", "A shell's centre is the mean energy of the middle 80% of its filled states, over all its element's atoms, and its marks are the means around their 10% and 90% points. Its count includes its share of the bonds, so a formally empty shell has one too.", "Energies are from the Fermi level, and states are counted down to −12 eV, or −17 for Ce 5d and P 3p. A shell may have gaps between its marks, so its centre is a mean and needn't be a level. Weight in a distant band can pull a mark far out, and the centre too.", "Densities of states are of both spins, and are converged to about 5%, except beside narrow peaks and in dips. Those at the Fermi level are averaged over about 0.1 eV, so beside a steep edge they take in its tail.", "The rest of the states lies in shells that aren't named, such as most elements' outer s, or in no orbital, as between the atoms. Most metals' empty p shells aren't projected on, so their neighbours' counts and shares take in part of that weight.", "The d shell of Ce is wide enough to take in part of the neighbours' states, so its weight in the filled states and at the Fermi level can be too high.", "These states are calculated without spin–orbit coupling, which would split Ce 4f.", "The remaining notes are on the crystal's structure and ground state.", "r²SCAN leaves the 4f electron of trivalent Ce at the Fermi level, which can make an insulator a metal. A partly filled 4f shell has several states in r²SCAN, and a calculation can end in one that is up to 0.1 eV per atom above the lowest.", "r²SCAN can give a metal moments that are too large, or that the real one lacks, and can choose the wrong order."], "caution": "The crystal's structure or ground state is in some doubt; see the notes after the results.", "values": {"filled_shells": {"Ce 5d": {"electrons_per_atom": 2.1, "centre_eV": -3.74, "lower_mark_eV": null, "upper_mark_eV": -0.8}, "Ce 4f": {"electrons_per_atom": 1.2, "centre_eV": -0.58, "lower_mark_eV": -2.9, "upper_mark_eV": -0.2}, "Pd 4d": {"electrons_per_atom": 9.3, "centre_eV": -3.42, "lower_mark_eV": -5.4, "upper_mark_eV": -1.6}, "P 3p": {"electrons_per_atom": 3.5, "centre_eV": -4.87, "lower_mark_eV": -7.5, "upper_mark_eV": -1.2}}, "states_at_the_fermi_level_per_eV_per_atom": 0.24, "mean_states_per_eV_per_atom_in_ranges_from_the_fermi_level": {"−1.5 to 0 eV": 0.55, "−0.3 to 0 eV": 0.26, "0 to 0.3 eV": 0.38, "0 to 1.5 eV": 1.04}, "shares_at_the_fermi_level_percent": {"Pd 4d": 36, "Ce 5d": 15, "P 3p": 15, "Ce 4f": 13, "the rest": 21}, "states_at_the_fermi_level_per_eV_per_atom_of_its_element": {"Ce 5d": 0.33, "Ce 4f": 0.29, "Pd 4d": 0.16, "P 3p": 0.16}}, "structure": {"cell": {"a": 4.118, "c": 8.608}, "sites": [["Ce", "1a", 0, 0, 0], ["Mg", "1b", 0, 0, 0.5], ["Pd", "1d", 0.5, 0.5, 0.5], ["Pd", "4i", 0, 0.5, 0.2778], ["P", "2h", 0.5, 0.5, 0.1322]], "relaxed_in": "r²SCAN", "starting_structure": "a guess, made by putting other elements into another crystal's structure, and relaxing or resizing it with learned potentials"}, "ground_state": {"method": "r²SCAN", "program": "our DFT code", "energy_above_hull_meV_per_atom": 0, "magnetic_order": "ferromagnetic", "kind_of_order_is_decided_in_this_method": false}, "notes_on_the_results": {"notes": ["Part of Ce 5d lies far down, among the s bands, which pull its lower mark down to −9.5 eV, so that isn't given as a value.", "Within 1.5 eV of the Fermi level the density of states, per eV and atom and averaged over about 0.1 eV, is highest (2.48) at +1.45 eV. Within 1.5 eV of the Fermi level it is lowest (0.24) at −0.10 eV.", "The remaining notes are on the crystal's structure and ground state.", "The magnetic order is undecided, since the lowest states are too close to rank with confidence.", "The magnetic order is in doubt, since the runs that ranked the orders may have filled the orbitals differently."]}, "run_times": {"this_property": ["Our DFT code, r²SCAN single point with density of states (9 atoms, 324 k-points, 2,048-point k-mesh for the density of states, spin-polarised): 53 s on 16 vCPUs (Intel Xeon)."]}}